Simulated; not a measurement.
{"formula": "Ti2Mn3Al", "space_group": "P6_3/mmc", "property": "magnetocrystalline anisotropy and orbital moments", "method": {"name": "r²SCAN with spin–orbit coupling, in the projected form, by second variation, summed by tetrahedra, without the spins' canting", "program": "dft", "known_error": "On 20 ferromagnetic metals in our tests, given their measured structures and orders, it had the measured easy direction for 16 and the anisotropy constant within a factor of two for 10, but another order can reverse its sign. r²SCAN has no unique form for spins that can tilt. On 60 random magnets with small cells, in the DFT code but with smearing, older PAW data and coarser k-meshes, the spin–orbit part in its multicollinear form, which we trust less, differed from the projected form's by a median of 21%, and had the other sign for 6."}, "notes": ["The anisotropy is for 0 K, and includes the dipolar energy. We haven't tested the orbital moments against measurements.", "The remaining notes are on the crystal's structure and ground state.", "A non-collinear magnetic order, of which none was calculated, may be lower.", "r²SCAN can give a metal moments that are too large, or that the real one lacks, and can choose the wrong order."], "caution": "The crystal's structure or ground state is in some doubt; see the notes after the results.", "values": {"anisotropy_constant_MJ_per_m3": 0.038, "anisotropy_energy_meV_per_magnetic_atom": 0.007, "easy_axis": "[110]", "hard_axis": "[1 −1 0]", "direction_is_clear_of_the_k_point_error": true, "orbital_moments_μB": {"spins along [110]": {"Ti": -0.008, "Mn": 0.008}, "spins along c": {"Ti": -0.008, "Mn": 0.008}}}, "structure": {"cell": {"a": 4.994, "c": 8.134}, "sites": [["Ti", "4f", "1/3", "2/3", 0.0681], ["Mn", "6h", 0.8273, 0.6546, 0.25], ["Al", "2a", 0, 0, 0]], "relaxed_in": "r²SCAN", "starting_structure": "a guess, made by putting other elements into a known structure and scaling its cell"}, "ground_state": {"method": "r²SCAN", "program": "dft", "energy_above_hull_meV_per_atom": null, "magnetic_order": "antiferromagnetic"}, "notes_on_the_results": {"notes": ["In the calculated order, spins are opposed in 2/3 of the Mn–Mn pairs at 2.41 Å and in 2/3 at 2.59 Å. The real crystal's pattern can be another.", "Spin–orbit coupling is added to the collinear state by second variation. In r²SCAN the spin moments within atomic spheres are Ti ±0.43; Mn ±2.87 and ±2.83 μB. The magnetic atoms are taken to be those of Mn.", "The easiest direction is [110]. Spins along c cost 0.0070 meV per magnetic atom more, and along [1 −1 0], the hardest, 0.1386. The barrier between the first two is K = 0.038 MJ/m³, to within about 0.015 from the k-points and how they are summed. The order has less symmetry than the crystal, and these directions are for one of its domains.", "In meV per magnetic atom, the energy along c less that along [110] is made of −0.0112 from spin–orbit coupling in second variation with smearing, −0.0025 from removing the smearing and +0.0207 from the dipolar fields between the atoms (without a sample's shape). Half the change in each element's spin–orbit energy is Ti −0.0074, Mn −0.0021, Al −0.0019. That splits what two elements cause together equally between them, and would add up to the first part if second order were exact.", "Orbital moments are means over a site's atoms, projected on orthogonalised (Löwdin) atomic orbitals, in second variation, and positive where parallel to the atom's spin.", "The dipolar part is summed over the spin density of the run without spin–orbit coupling. It leaves out each atom's field on itself, taking an atom to be all the points that lie nearest to it. With touching spheres as the atoms, it would be +0.0170 meV per magnetic atom, in place of +0.0207.", "In its projected form, r²SCAN sees the spin density only along the direction that is being tested, so a tilt of the spins away from that direction has no exchange field. Symmetry lets the spins cant when they lie along some of these directions. The projected form leaves out the energy of that canting, which can exceed the whole anisotropy, and reverse its sign.", "The finest k-mesh has 2,048 points. The directions' energies are summed on it by tetrahedra, which have no smearing but converge more slowly with the k-mesh. The density, the spin and orbital moments and the elements' shares have a Gaussian smearing of 0.1 eV. The PAW data and the cutoff, of 528 eV, are the defaults of the DFT code.", "The remaining notes are on the crystal's structure and ground state.", "In its magnetic order, a distortion strains the crystal by up to 3.0% and shifts atoms by up to 0.04 Å, which is averaged out in the structure that is given.", "The energy above the hull isn't given."]}, "run_times": {"this_property": ["r²SCAN single point (12 atoms, 256 k-points, spin-polarised): 45 s on 4 vCPUs (Intel Xeon).", "NumPy and SciPy, dipolar sum over the spin density: 5 s on 4 vCPUs (Intel Xeon).", "r²SCAN single point with force-theorem magnetic anisotropy, continued from the converged state (12 atoms, 256 k-points, 2,048-point k-mesh for the non-self-consistent bands, spin-polarised): 9.6 min on 4 vCPUs (Intel Xeon).", "Together these used 42 vCPU-minutes."]}}